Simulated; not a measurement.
{"material": "P-31m CaSb₂O₆(10-12) on I-4 ZnGa₂S₄(100)", "family": "junctions of semiconductors and insulators", "design": {"substrate": "ZnGa2S4", "film": "CaSb2O6", "fit": 1}, "method": "One abrupt interface between two stoichiometric slabs in vacuum, at 0 K, with the film strained to the substrate. Indices are on the axes of each space group's standard setting. Each crystal was relaxed beforehand in r²SCAN+rVV10 in VASP. The learned potential PET-MAD ranked its faces and endings, and with D3 chose the arrangement, and but for magnetic metals and some other magnets set the film's thinning and inner displacements and each slab's far face, which DFT holds as they are. r²SCAN+rVV10 in our DFT code (PAW, 480 eV, dipole correction) relaxed up to 6 Å on each side of the interface, and the same atoms of each slab alone, for up to three pairs of endings. The values are those of the pair with the highest work of separation less the cost of its two cuts, which is the potential's less what the bare slabs gain in DFT. Band edges are those of the unstrained bulk crystals in HSE06, plus any spin–orbit shift from r²SCAN in VASP, lined up by the atoms' potentials in each slab's middle, and followed to the interface along any field there.", "check_against_measurements": {"summary": "The valence offsets were compared with published measurements on 103 pairs, whatever face was measured, and the conduction offsets on 40, many of them derived from measured gaps. They were 0.91 and 0.93 eV off (root mean square). Half of the valence offsets were within 0.38 eV, but 19 missed by over 1 eV, and the worst by 3.9 eV. Sorted afterwards, those with a face that is said to be made neutral by a partly filled plane, or with a warning of a field, did no better than predicting no change, and those with a gap of over 6 eV were about 1.2 eV off. The work and the dipole are unchecked. About a fifth of the library was added after this comparison: most of its magnets, ordered alloys and semimetals, every crystal of over 24 atoms, and those with Pr, Nd or a noble gas.", "properties": {"valence offset": {"bar": "missed, with a mean error in a change of 0.92 eV, against a bar of 0.35 and 1.76 for predicting no change", "least_change_taken_as_resolved": "0.95 eV"}, "conduction offset": {"bar": "missed, with a mean error in a change of 0.70 eV, against a bar of 0.35 and 1.42 for predicting no change", "least_change_taken_as_resolved": "0.95 eV"}}}, "known_limit": "Our DFT code often warns that a k-mesh, which is shifted off Γ, lacks the crystal's symmetry. For 107 bulk crystals with that warning, the HSE06 gaps were within 0.1 eV of VASP's. Its effect on the slabs is untested.", "warnings": ["Nothing tests how far the two crystals would react in time, or whether this interface could be grown. Other faces, endings or oxygen contents can give very different values."], "caution": "Some of these results are doubtful; see the notes after them.", "substrate": {"formula": "ZnGa2S4", "space_group": "I-4", "lattice_lengths_A": [5.279, 5.279, 10.337], "face": "(100)", "cells_in_the_ending": 1, "outer_planes_before_relaxing": "S₂, ZnGa₂ at 1.4 Å, S₄ at 2.7 Å (the cut goes through a plane of S₄, and leaves it partly filled, with S₂)", "on_the_relaxed_bare_face": "each element's outermost atom lies at a depth of 0.0 Å for S, 1.2 Å for Ga and 1.7 Å for Zn", "hse06_gap_eV": 3.57, "r2scan_rvv10_gap_without_spin_orbit_coupling_eV": 2.95, "spin_orbit_coupling_included": true, "bare_ionisation_energy_eV": 7.73, "bare_electron_affinity_eV": 4.15}, "film": {"formula": "CaSb2O6", "space_group": "P-31m", "lattice_lengths_A": [5.253, 5.253, 4.989], "face": "(10-12)", "cells_in_the_ending": 1, "outer_planes_before_relaxing": "SbO, O₂ at 0.7 Å, CaO at 1.0 Å, O at 1.4 Å (the cut goes through a plane of SbO₂, and leaves it partly filled, with SbO)", "on_the_relaxed_bare_face": "each element's outermost atom lies at a depth of 0.0 Å for O, 0.8 Å for Sb and 1.2 Å for Ca", "note": "The lattice lengths are the unstrained crystal's, and the bare levels the strained film's.", "hse06_gap_eV": 4.8, "r2scan_rvv10_gap_without_spin_orbit_coupling_eV": 3.64, "spin_orbit_coupling_included": true, "bare_ionisation_energy_eV": 8.85, "bare_electron_affinity_eV": 4.04}, "fit": "1 cell of CaSb₂O₆(10-12) on 1 of ZnGa₂S₄(100), with [1-210] along [010], in 54.6 Å² and 130 atoms; the film is strained by +0.5% and −0.4% in the plane and +0.1% along its normal", "values": {"valence_offset_eV": -2.22, "conduction_offset_eV": -0.99, "work_of_separation_J_per_m2": 0.66, "shortest_distance_across_A": 1.9, "interface_dipole_eV": -1.1, "alignment": "staggered (type II), with the lower conduction edge in CaSb₂O₆ and the higher valence edge in ZnGa₂S₄"}, "standard_errors": {}, "definitions": {"valence_offset_eV": "The film's valence edge less the substrate's.", "conduction_offset_eV": "The film's conduction edge less the substrate's.", "work_of_separation_J_per_m2": "The energy to part the interface into two relaxed slabs, with the film still strained.", "shortest_distance_across_A": "The shortest distance between an atom of the substrate and one of the film.", "interface_dipole_eV": "How far joining raises the film's levels against the substrate's, from where a common vacuum level puts them."}, "search": ["the learned potential PET-MAD, with D3's dispersion, relaxed 32 placings, and has a work of separation of 0.68 J/m² for this one", "ZnGa₂S₄ ends, before relaxing and in one cell of its face, in S₂, ZnGa₂ at 1.4 Å, S₄ at 2.7 Å (the cut goes through a plane of S₄, and leaves it partly filled, with S₂)", "CaSb₂O₆ ends, before relaxing and in one cell of its face, in SbO, O₂ at 0.7 Å, CaO at 1.0 Å, O at 1.4 Å (the cut goes through a plane of SbO₂, and leaves it partly filled, with SbO)"], "other_endings": [], "bonding": "shortest distance across 1.90 Å (O–Ga, the film's atom first); contacts within 1.17 times their covalent radii and 0.7 Å of both atoms' shortest: O–Ga 1.8 per nm² at 1.90 Å, Ca–S 3.7 per nm² at 2.80–2.94 Å", "structure": {"cell_A": [[5.279, 0.0, 0.0], [0.0, 10.337, 0.0], [0.0, 0.0, 53.76]], "symbols": "S S Zn Ga Ga S S S S Zn Ga Ga S S S S Zn Ga Ga S S S S Zn Ga Ga S S S S Zn Ga Ga S S S S Zn Ga Ga S S S S Zn Ga Ga S S O Sb O O Ca O O Sb O O Sb O O Ca O O Sb O O Sb O O Ca O O Sb O O Sb O O Ca O O Sb O O Sb O O Ca O O Sb O O Sb O O Ca O O Sb O O Sb O O Ca O O Sb O O Sb O O Ca O O Sb O O Sb O O Ca O O Sb O", "substrate_atoms": 49, "positions_from_the_learned_potential_A": [[1.37, 1.21, 7.23], [3.92, 3.96, 7.34], [0.3, 0.4, 8.95], [4.95, 4.75, 9.07], [2.6, 2.52, 8.47], [3.95, 6.54, 9.98], [1.38, 8.98, 10.03], [1.37, 3.78, 10.08], [3.9, 1.4, 10.09], [2.62, 5.21, 11.41], [2.67, 10.33, 11.38], [0.02, 7.77, 11.38], [1.31, 1.34, 12.65], [4.01, 3.83, 12.69], [3.91, 8.98, 12.72], [1.33, 6.54, 12.78], [5.28, 0.0, 14.03], [5.28, 5.17, 14.03], [2.64, 2.58, 14.03], [3.94, 6.52, 15.29], [1.38, 8.98, 15.33], [1.26, 3.81, 15.36], [3.98, 1.36, 15.41], [2.64, 5.17, 16.67], [2.64, 0.0, 16.67], [5.28, 7.75, 16.67], [1.3, 1.36, 17.93], [4.02, 3.81, 17.97], [3.9, 8.98, 18.0], [1.34, 6.52, 18.05], [5.28, 0.0, 19.31], [5.28, 5.17, 19.31], [2.64, 2.58, 19.31], [3.94, 6.55, 20.54], [1.36, 8.94, 20.59], [1.27, 3.84, 20.63], [3.97, 1.33, 20.67], [2.61, 5.26, 21.96], [2.64, 10.27, 21.9], [0.0, 7.73, 21.97], [1.37, 1.37, 23.09], [3.98, 3.87, 23.17], [3.89, 8.96, 23.3], [1.3, 6.54, 23.4], [5.04, 0.35, 24.28], [0.03, 5.01, 24.59], [2.66, 2.61, 24.56], [1.41, 3.86, 25.92], [3.9, 1.35, 25.84], [4.45, 8.51, 46.53], [4.61, 10.3, 45.76], [0.11, 1.53, 46.37], [1.3, 6.66, 45.75], [4.99, 3.51, 45.34], [2.93, 0.42, 45.15], [3.98, 5.68, 45.2], [4.98, 7.43, 44.91], [0.32, 9.31, 44.38], [1.67, 4.17, 44.34], [2.31, 6.09, 44.17], [3.3, 7.78, 43.87], [3.98, 2.79, 43.44], [2.27, 9.86, 43.24], [0.64, 6.72, 43.25], [1.29, 1.74, 42.88], [2.29, 3.45, 42.59], [3.0, 5.3, 42.44], [4.22, 0.29, 42.05], [4.93, 2.13, 41.82], [0.62, 3.86, 41.57], [1.3, 9.14, 41.24], [4.94, 6.0, 41.17], [3.25, 2.79, 40.95], [3.95, 8.1, 40.67], [4.92, 9.81, 40.37], [0.34, 1.33, 40.14], [1.59, 6.64, 39.87], [2.28, 8.5, 39.64], [3.26, 10.21, 39.34], [3.95, 5.19, 39.06], [2.28, 2.0, 38.91], [0.61, 9.15, 38.76], [1.31, 4.13, 38.48], [2.28, 5.84, 38.18], [2.98, 7.7, 37.96], [4.23, 2.67, 37.68], [4.92, 4.52, 37.45], [0.62, 6.24, 37.15], [1.31, 1.22, 36.87], [4.92, 8.36, 36.72], [3.25, 5.18, 36.57], [3.95, 0.16, 36.29], [4.92, 1.87, 35.99], [0.34, 3.72, 35.77], [1.59, 9.03, 35.49], [2.28, 0.55, 35.26], [3.26, 2.26, 34.96], [3.95, 7.58, 34.68], [2.28, 4.39, 34.53], [0.61, 1.2, 34.38], [1.31, 6.52, 34.1], [2.28, 8.23, 33.8], [2.98, 10.09, 33.58], [4.23, 5.06, 33.3], [4.92, 6.91, 33.07], [0.62, 8.63, 32.78], [1.33, 3.62, 32.48], [4.91, 0.41, 32.37], [3.25, 7.56, 32.19], [3.95, 2.55, 31.9], [4.93, 4.26, 31.61], [0.33, 6.11, 31.38], [1.58, 1.09, 31.13], [2.29, 2.93, 30.87], [3.29, 4.63, 30.52], [3.9, 9.92, 30.37], [2.28, 6.78, 30.15], [0.61, 3.58, 30.0], [1.21, 8.88, 29.75], [2.24, 0.24, 29.46], [2.95, 2.12, 29.18], [4.19, 7.38, 28.82], [4.85, 9.32, 28.7], [0.56, 0.7, 28.47], [1.42, 5.9, 28.19], [4.96, 2.72, 28.04], [3.16, 9.87, 27.91], [4.36, 5.94, 25.93], [0.03, 6.76, 27.34], [0.3, 8.62, 26.96]], "relaxed_positions_A": [[1.37, 1.21, 7.23], [3.92, 3.96, 7.34], [0.3, 0.4, 8.95], [4.95, 4.75, 9.07], [2.6, 2.52, 8.47], [3.95, 6.54, 9.98], [1.38, 8.98, 10.03], [1.37, 3.78, 10.08], [3.9, 1.4, 10.09], [2.62, 5.21, 11.41], [2.67, 10.33, 11.38], [0.02, 7.77, 11.38], [1.31, 1.34, 12.65], [4.01, 3.83, 12.69], [3.91, 8.98, 12.72], [1.33, 6.54, 12.78], [5.28, 0.0, 14.03], [5.28, 5.17, 14.03], [2.64, 2.58, 14.03], [3.94, 6.52, 15.29], [1.38, 8.98, 15.33], [1.26, 3.81, 15.36], [3.98, 1.36, 15.41], [2.64, 5.17, 16.67], [2.64, 0.0, 16.67], [5.28, 7.75, 16.67], [1.3, 1.36, 17.93], [4.02, 3.81, 17.97], [3.9, 8.98, 18.0], [1.34, 6.52, 18.05], [5.28, 0.0, 19.31], [5.28, 5.17, 19.31], [2.64, 2.58, 19.31], [3.95, 6.55, 20.56], [1.36, 8.94, 20.59], [1.27, 3.84, 20.64], [3.98, 1.34, 20.68], [2.61, 5.25, 21.95], [2.65, 10.28, 21.9], [0.0, 7.73, 21.97], [1.37, 1.37, 23.09], [3.99, 3.87, 23.18], [3.89, 8.96, 23.31], [1.31, 6.54, 23.41], [5.07, 0.33, 24.3], [0.03, 5.02, 24.58], [2.66, 2.6, 24.56], [1.4, 3.85, 25.91], [3.88, 1.32, 25.86], [4.46, 8.5, 46.52], [4.61, 10.29, 45.75], [0.12, 1.52, 46.36], [1.3, 6.65, 45.74], [5.0, 3.51, 45.33], [2.94, 0.41, 45.14], [3.98, 5.67, 45.2], [4.98, 7.42, 44.91], [0.33, 9.3, 44.37], [1.67, 4.16, 44.34], [2.31, 6.08, 44.16], [3.31, 7.77, 43.86], [3.98, 2.78, 43.43], [2.27, 9.86, 43.23], [0.64, 6.72, 43.25], [1.3, 1.73, 42.87], [2.3, 3.44, 42.58], [3.01, 5.29, 42.43], [4.23, 0.28, 42.04], [4.93, 2.12, 41.81], [0.63, 3.85, 41.56], [1.3, 9.13, 41.23], [4.94, 5.99, 41.16], [3.26, 2.78, 40.94], [3.95, 8.09, 40.66], [4.93, 9.8, 40.36], [0.34, 1.32, 40.14], [1.59, 6.63, 39.86], [2.29, 8.49, 39.63], [3.26, 10.2, 39.34], [3.95, 5.18, 39.05], [2.29, 1.99, 38.9], [0.62, 9.14, 38.75], [1.31, 4.12, 38.47], [2.29, 5.83, 38.17], [2.98, 7.69, 37.95], [4.23, 2.66, 37.67], [4.93, 4.51, 37.44], [0.62, 6.23, 37.15], [1.31, 1.21, 36.86], [4.92, 8.35, 36.72], [3.26, 5.17, 36.56], [3.95, 0.15, 36.28], [4.93, 1.86, 35.98], [0.34, 3.71, 35.76], [1.59, 9.02, 35.48], [2.29, 0.54, 35.25], [3.26, 2.25, 34.96], [3.95, 7.57, 34.67], [2.29, 4.38, 34.53], [0.62, 1.19, 34.37], [1.31, 6.51, 34.09], [2.29, 8.22, 33.79], [2.98, 10.08, 33.57], [4.23, 5.05, 33.29], [4.93, 6.9, 33.06], [0.62, 8.62, 32.77], [1.33, 3.62, 32.47], [4.92, 0.4, 32.35], [3.26, 7.55, 32.19], [3.95, 2.55, 31.91], [4.93, 4.25, 31.61], [0.33, 6.11, 31.37], [1.58, 1.09, 31.14], [2.29, 2.93, 30.87], [3.29, 4.63, 30.52], [3.9, 9.92, 30.38], [2.29, 6.78, 30.14], [0.62, 3.57, 30.0], [1.2, 8.89, 29.76], [2.24, 0.24, 29.47], [2.95, 2.12, 29.18], [4.19, 7.39, 28.82], [4.84, 9.33, 28.71], [0.56, 0.7, 28.48], [1.38, 5.9, 28.22], [4.96, 2.73, 28.03], [3.17, 9.88, 27.92], [4.36, 5.96, 25.93], [0.02, 6.77, 27.34], [0.32, 8.63, 26.98]], "largest_force_eV_per_A": 0.068}, "notes_on_the_results": {"warnings": ["ZnGa₂S₄'s bare levels, and so the dipole, are those of its partly filled plane, and may be far from a real surface's. So may the line-up, where the crystals hardly bond.", "CaSb₂O₆'s bare levels, and so the dipole, are those of its partly filled plane, and may be far from a real surface's. So may the line-up, where the crystals hardly bond.", "The joined cell has rearranged, moving an atom of O in CaSb₂O₆ by 1.9 Å, and another search could end elsewhere."]}, "run_times": ["structure search with the learned potential PET-MAD and D3 (130 atoms): 381 s on 16 vCPUs (AMD EPYC).", "r²SCAN+rVV10 potentials and edges of a bulk crystal in our DFT code, 2 runs (7 to 9 atoms): 4 to 5 s each on 16 vCPUs (AMD EPYC).", "HSE06 band edges of a bulk crystal in our DFT code, 2 runs (7 to 9 atoms): 10 to 12 s each on 16 vCPUs (AMD EPYC).", "r²SCAN+rVV10 relaxation of a slab in our DFT code, 3 runs (49 to 130 atoms): 129 to 354 s each on 16 vCPUs (AMD EPYC, Intel Xeon).", "r²SCAN+rVV10 single point of a slab in our DFT code, 3 runs (49 to 130 atoms): 20 to 131 s each on 16 vCPUs (AMD EPYC)."]}